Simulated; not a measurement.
{"formula": "Ba2P3", "space_group": "P2_1/c", "property": "orbital make-up of the electronic states", "method": {"name": "r²SCAN+rVV10, with Löwdin's projections of the states", "program": "our DFT code", "known_error": "In our tests on 61 crystals, our DFT code and VASP agreed within 0.05 eV on a centre and 1 point on a share nine times in ten, but another choice of orbitals often changes a share by 10 to 60% of itself, and typically moves a centre by 0.1 eV, or by 0.3 for an early metal's d and 0.7 for a metal's p."}, "notes": ["Our DFT code projects the states on free atoms' orbitals, made orthogonal by Löwdin's method, and our own script averages over energy, so counts and shares are approximate.", "A shell's centre is the mean energy of the middle 80% of its filled states, over all its element's atoms, and its marks are the means around their 10% and 90% points. Its count includes its share of the bonds, so a formally empty shell has one too.", "Energies are from the valence-band top, and states are counted down to −17 eV. A shell may have gaps between its marks, so its centre is a mean and needn't be a level. Weight in a distant band can pull a mark far out, and the centre too.", "The shares of the highest filled and the lowest empty state are means over any states that are degenerate with them. Those within 0.3 eV can differ, since a flatter band nearby can outweigh that state.", "The rest of the states lies in shells that aren't named, such as most elements' outer s, or in no orbital, as between the atoms. Most metals' empty p shells aren't projected on, so their neighbours' counts and shares take in part of that weight.", "The empty d shell of Ba is projected on for the shares, and not for the counts.", "The d shell of Ba is wide enough to take in part of the neighbours' states, so its weight in the filled states can be too high.", "These states are calculated without spin–orbit coupling, which would split Ba 5p."], "caution": "The crystal's structure or ground state is in some doubt; see the notes after the results.", "values": {"filled_shells": {"Ba 5p": {"electrons_per_atom": 6.0, "centre_eV": -13.27, "lower_mark_eV": -14.0, "upper_mark_eV": -12.0}, "P 3p": {"electrons_per_atom": 4.1, "centre_eV": -2.5, "lower_mark_eV": -7.5, "upper_mark_eV": -0.5}}, "shares_within_0.3_eV_of_the_valence_band_top_percent": {"P 3p": 74, "Ba 5d": 19, "the rest": 7}, "shares_within_0.3_eV_of_the_conduction_band_bottom_percent": {"Ba 5d": 59, "P 3p": 26, "the rest": 15}, "shares_of_the_highest_filled_state_percent": {"P 3p": 82, "Ba 5d": 11, "the rest": 7}, "shares_of_the_lowest_empty_state_percent": {"Ba 5d": 65, "P 3p": 22, "the rest": 13}}, "structure": {"cell": {"a": 6.425, "b": 12.134, "c": 14.439, "beta": 90.89}, "sites": [["Ba", "4e", 0.0598, 0.0196, 0.2654], ["Ba", "4e", 0.2439, 0.6239, 0.5185], ["Ba", "4e", 0.2553, 0.1258, 0.487], ["Ba", "4e", 0.4373, 0.7295, 0.2736], ["P", "4e", 0.0405, 0.2425, 0.6615], ["P", "4e", 0.1237, 0.2027, 0.8088], ["P", "4e", 0.2285, 0.1373, 0.0794], ["P", "4e", 0.2639, 0.6087, 0.0891], ["P", "4e", 0.3715, 0.0561, 0.8169], ["P", "4e", 0.4568, 0.0094, 0.6727]], "relaxed_in": "r²SCAN+rVV10", "starting_structure": "a guess, made by putting other elements into another crystal's structure, and relaxing or resizing it with learned potentials"}, "ground_state": {"method": "r²SCAN+rVV10", "program": "our DFT code", "energy_above_hull_meV_per_atom": 34, "magnetic_order": "none"}, "notes_on_the_results": {"notes": ["The highest energy at which Ba 5p holds most of the states is −12.73 eV, and the next band begins 0.20 eV above that.", "The remaining notes are on the crystal's structure and ground state.", "At its size, the gap in r²SCAN+rVV10 is typically 20 to 40% too narrow, by our tests, and can be under half the real one."]}, "run_times": {"this_property": ["Our DFT code, r²SCAN+rVV10 single point with density of states, 2 runs (40 atoms, 36 k-points, 180-point k-mesh for the density of states): 2.8 to 3.4 min each on 16 vCPUs (AMD EPYC).", "Of these, the runs added for the analysis of the shells (methods run: r²SCAN+rVV10) used 44 vCPU-minutes.", "Of these, the runs added for the analysis of the band edges (methods run: r²SCAN+rVV10) used 55 vCPU-minutes.", "A calculation may also rest on runs that weren't added for it."]}}